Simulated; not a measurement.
{"series": "Sb clusters on bare TiN(100)", "what_changes": "the number of atoms", "about": "These values are gathered from the members' own records, and the series may have further members that aren't given here. A pair of members is compared in the methods that have both. The methods disagree on it if two put it in opposite orders, each by more than any stated margin, and it's otherwise too close to tell if one is within that margin. Signs are counted likewise. A percentage is null where the mean size is within the margin. Agreement between methods doesn't show that they're right.", "quantities": [{"quantity": "binding of the last atom, against a lone adatom, in eV", "methods_and_checks": ["Slab DFT in our DFT code, on the lowest flat and heaped clusters that a search with learned potentials and DFT found. Each semilocal method relaxed those, and any hybrid's or VASP's values are single points. A positive binding is a gain. One that breaks or much stretches a bond of the slab counts as reacted, and is used only where no other was found, or where most clusters react. A cluster is heaped if an atom sits on top of others, or stands over 1.2 Å above one and clearly further from the slab, so an upright one counts. Any other is called flat, and can be tilted, puckered or even three-dimensional. Either may be a saddle. This method missed our own marks against measurements. In r²SCAN+rVV10, dimers' binding on metals had a median error of 47% (0.09 eV; always guessing the measured median gives 34%), too strong in 6 of 14, with the right sign in 10 of 11 changes over 0.1 eV. Lone atoms' binding, nearly all on metals, had a median error of 26% (0.53 eV; always guessing the measured median gives 15%), too strong in 21 of 26, with the right sign in 48 of 62 changes over 0.1 eV. Whether the flat cluster of six is the lower gave the observed wetting in 50 of 59 pairs, and wrongly said 'wets' in 9 and 'does not wet' in 0, while guessing that metals alone are wetted gets 50. No nitride, silica or passivated face was among these. The search can miss a form's lowest cluster, and the slab, its mesh or a sheet's cell can be too small. A search of twice the effort from another seed, on 25 random pairs whose surface mostly stays intact, ended over 0.1 eV lower for 8 of 129 structures and as much higher for 1 (by at most 1.2 eV, or 11% of that one's binding against free atoms). It found 6 forms that the first hadn't, and missed 3. With a denser mesh (and a metal one layer thicker) or a wider sheet, the binding per atom of 12 clusters of four against free atoms moved by at most 0.09 eV (2%). Heaped less flat moved by at most 0.11 eV (10% of its mean size), but for one case whose new search missed the lowest heap, by 2.0 eV."], "members": [{"member": "2 atoms", "r²SCAN+rVV10": -0.28, "RPBE": 0.12, "PBEsol": -0.31}, {"member": "3 atoms", "r²SCAN+rVV10": 0.71, "RPBE": 0.95, "PBEsol": 0.71}, {"member": "4 atoms", "r²SCAN+rVV10": 0.58, "RPBE": 0.78, "PBEsol": 0.54}, {"member": "5 atoms", "r²SCAN+rVV10": -0.06, "RPBE": 0.05, "PBEsol": 0.07}, {"member": "6 atoms", "r²SCAN+rVV10": -0.04, "RPBE": 0.19, "PBEsol": -0.01}], "agreement": {"margin": 0.05, "all methods": {"on_each_member's_sign": {"agree": 2, "disagree": 2, "too_close_to_tell": 1}, "on_each_pair's_order": {"agree": 8, "disagree": 2}}, "RPBE against r²SCAN+rVV10": {"on_each_member's_sign": {"agree": 2, "disagree": 1, "too_close_to_tell": 2}, "on_each_pair's_order": {"agree": 8, "disagree": 1, "too_close_to_tell": 1}, "mean_difference": 0.236, "mean_absolute_difference_as_percent_of_the_mean_size": 70.7, "mean_absolute_difference_in_changes_between_members_as_percent_of_their_mean_size": 23.7}, "PBEsol against r²SCAN+rVV10": {"on_each_member's_sign": {"agree": 3, "disagree": 1, "too_close_to_tell": 1}, "on_each_pair's_order": {"agree": 9, "disagree": 0, "too_close_to_tell": 1}, "mean_difference": 0.018, "mean_absolute_difference_as_percent_of_the_mean_size": 13.8, "mean_absolute_difference_in_changes_between_members_as_percent_of_their_mean_size": 15.3}}}, {"quantity": "heaped less flat, for the whole cluster (positive if flat is lower), in eV", "methods_and_checks": ["Slab DFT in our DFT code, on the lowest flat and heaped clusters that a search with learned potentials and DFT found. Each semilocal method relaxed those, and any hybrid's or VASP's values are single points. A positive binding is a gain. One that breaks or much stretches a bond of the slab counts as reacted, and is used only where no other was found, or where most clusters react. A cluster is heaped if an atom sits on top of others, or stands over 1.2 Å above one and clearly further from the slab, so an upright one counts. Any other is called flat, and can be tilted, puckered or even three-dimensional. Either may be a saddle. This method missed our own marks against measurements. In r²SCAN+rVV10, dimers' binding on metals had a median error of 47% (0.09 eV; always guessing the measured median gives 34%), too strong in 6 of 14, with the right sign in 10 of 11 changes over 0.1 eV. Lone atoms' binding, nearly all on metals, had a median error of 26% (0.53 eV; always guessing the measured median gives 15%), too strong in 21 of 26, with the right sign in 48 of 62 changes over 0.1 eV. Whether the flat cluster of six is the lower gave the observed wetting in 50 of 59 pairs, and wrongly said 'wets' in 9 and 'does not wet' in 0, while guessing that metals alone are wetted gets 50. No nitride, silica or passivated face was among these. The search can miss a form's lowest cluster, and the slab, its mesh or a sheet's cell can be too small. A search of twice the effort from another seed, on 25 random pairs whose surface mostly stays intact, ended over 0.1 eV lower for 8 of 129 structures and as much higher for 1 (by at most 1.2 eV, or 11% of that one's binding against free atoms). It found 6 forms that the first hadn't, and missed 3. With a denser mesh (and a metal one layer thicker) or a wider sheet, the binding per atom of 12 clusters of four against free atoms moved by at most 0.09 eV (2%). Heaped less flat moved by at most 0.11 eV (10% of its mean size), but for one case whose new search missed the lowest heap, by 2.0 eV."], "members": [{"member": "3 atoms", "r²SCAN+rVV10": 1.18, "PBEsol": 1.11}, {"member": "4 atoms", "r²SCAN+rVV10": 0.75, "RPBE": 0.55, "PBEsol": 0.44}, {"member": "5 atoms", "r²SCAN+rVV10": 0.54, "RPBE": 0.54, "PBEsol": 0.42}, {"member": "6 atoms", "r²SCAN+rVV10": -0.15, "RPBE": -0.11, "PBEsol": -0.07}], "agreement": {"margin": 0.05, "all methods": {"on_each_member's_sign": {"agree": 4, "disagree": 0}, "on_each_pair's_order": {"agree": 5, "disagree": 0, "too_close_to_tell": 1}}, "PBEsol against r²SCAN+rVV10": {"on_each_member's_sign": {"agree": 4, "disagree": 0}, "on_each_pair's_order": {"agree": 5, "disagree": 0, "too_close_to_tell": 1}, "mean_difference": -0.105, "mean_absolute_difference_as_percent_of_the_mean_size": 22.1, "mean_absolute_difference_in_changes_between_members_as_percent_of_their_mean_size": 29.0}, "RPBE against r²SCAN+rVV10": {"on_each_member's_sign": {"agree": 3, "disagree": 0}, "on_each_pair's_order": {"agree": 2, "disagree": 0, "too_close_to_tell": 1}, "mean_difference": -0.0533, "mean_absolute_difference_as_percent_of_the_mean_size": 16.7, "mean_absolute_difference_in_changes_between_members_as_percent_of_their_mean_size": 26.7}}}]}